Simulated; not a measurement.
{"reaction": "Al(CH3CH(CH3)O)(CH3)2 + Ga(CH3)3 → Al(CH3)3 + Ga(CH3CH(CH3)O)(CH3)2", "what": "Exchange of ligands in the gas: CH3CH(CH3)O on Al changes places with CH3 on the Ga of Ga(CH3)3.", "abbreviations": {"CH3CH(CH3)O": "isopropoxide"}, "about": "One reaction of two uncharged molecules in the gas. The first is a precursor for atomic layer or chemical vapour deposition, a fragment of one or the product of its earlier exchanges, and the other a co-reactant, etchant, by-product or radical that it may meet. Such reactions run where doses overlap, and are only analogues of those on a surface. The reaction was listed by rule, so the same pair may react faster in another way, and its molecules may never have been made. Each is taken as a monomer, though some, such as BH3 and many of Al's, dimerise. Formulas show which atoms are joined, and no multiple bonds.", "method": {"program": "PySCF 2.15.1, in Gaussian basis sets with density fitting. Elements beyond Kr have scalar-relativistic core potentials, and lighter ones no relativity.", "search": "The learned potential OrbMol-v2 searched each molecule's shapes, conformers and spins. It sought the path from random guesses with the bonds half made, and by drawing the free molecules together, and followed each saddle down on both sides. Isomers of one complex are taken to interconvert freely.", "structures": "The lowest few forms of each molecule and the lowest path's saddles were relaxed in ωB97X-D3(BJ), in def2-TZVP with def2-SVP on C and H. So were that path's intermediates, and the reactants' complex and the deepest one where the potential binds them by over 34 kJ/mol, in one whole spin. That functional also gave the harmonic vibrations (by finite differences), the dipoles, the Mayer bond orders and the Hirshfeld charges, whose free atoms are spherical, spin-restricted Hartree–Fock ones.", "energies": "Single points on those structures in def2-TZVPD, with no counterpoise correction. ωB97M-V is the main method, and each molecule has the spin that is lowest in it. Open shells are unrestricted, and so is a singlet saddle, pair's complex or molecule with a partly filled d shell, where ωB97X-D3(BJ) finds that lower. Those states were tested for stability only in that functional, from which the others start. The d⁰ molecules of Cr, Ru and Os were tested too, unless a doubt says otherwise, but are taken as open shells only where all four functionals prefer that by 8 kJ/mol or more, since exact exchange favours it. Other singlet molecules are restricted and untested. r²SCAN has no exact exchange, and usually puts barriers too low. Spin–orbit coupling is left out, but for the levels of free O, OH and halogen atoms, which are from separate first-order PBE0 runs in our DFT code.", "CCSD(T)": "On restricted Hartree–Fock orbitals with a frozen core, in def2-TZVPP, plus MP2's change on going to def2-QZVPP. It isn't extrapolated to a complete basis. Transition metals' outer s and p shells, and the d shells of Ga to Br and In to I, are correlated in these valence bases with no counterpoise correction, which overbinds their saddles and complexes (by up to 26 kJ/mol, or 39%, in a few tests in MP2).", "thermal_terms": "Ideal gases at 1 bar, of rigid rotors with unscaled harmonic vibrations, each in one conformer. The entropy of modes under about 100 cm⁻¹ is damped by Grimme's formula. All the methods share these terms.", "rates": "Transition-state theory from the free reactants over each saddle, with Eckart's tunnelling. That is in series with their meeting, as hard spheres 5 Å across, and with the products' parting, by detailed balance with such a meeting (or for a single product, with its falling apart at kT/h). They're forward rates, in the limit of high pressure, with any complex in a steady state. An error of 10 kJ/mol changes one eightfold at 300 °C. The shared entropies' error can be tenfold too, and isn't in the spread."}, "known_errors": ["Against measurements on small molecules, ωB97M-V missed three of our five marks. Its reaction enthalpies are off by 7 kJ/mol on average (8%) in 27 cases with no transition metal, which passed, and by 20 (24%) in 14 with one, which missed. Its 16 rates of abstraction are off threefold on average, which passed. Its 12 other rates are off twentyfold, and their changes between like cases by 106%, which missed. The worst are its only two of transition metals: Ti(NMe2)4 with NH3 is ten million times too slow, for no known reason, and Fe(CO)4 with H2, which changes spin, 20,000 times too fast. Its 20 activation energies are off by 7 kJ/mol (42%), which missed. In that order CCSD(T), which lacks that Ti case, is off by 6%, 16%, elevenfold, eightfold and 21%. Four more cases have no calculated rate. Nearly all the rates are of silanes and germanes, and none is of Mo, W, Ru, Rh or Ir, nor of an exchange between centres, a silylation, an addition to an oxo or a transfer of O.", "In 47 random cases with a rate, most of them small, a separate search from other random starts gave one over ten times higher in 1 (2%), by 300,000 times, and over ten times lower in 2.", "DFT refines only the potential's lowest saddle for a stage, unless that fails. "], "molecules": {"Al(CH3CH(CH3)O)(CH3)2": {"spin": "singlet", "reacting_bonds": ["Al–O 1.70 Å, order 1.14"], "charges_e": ["Al +0.61"], "dipole_D": 0.99, "symmetry_number": 1}, "Ga(CH3)3": {"spin": "singlet", "reacting_bonds": ["Ga–C 1.97 Å, order 1.03"], "charges_e": ["Ga +0.52"], "dipole_D": 0.0, "symmetry_number": 6}, "Al(CH3)3": {"spin": "singlet", "reacting_bonds": ["Al–C 1.96 Å, order 1.06"], "dipole_D": 0.01, "symmetry_number": 6}, "Ga(CH3CH(CH3)O)(CH3)2": {"spin": "singlet", "reacting_bonds": ["Ga–O 1.80 Å, order 1.02"], "charges_e": ["Ga +0.55"], "dipole_D": 1.55, "symmetry_number": 1}}, "reaction_enthalpy_at_298_K_kJ_mol": {"ωB97M-V": 57.3, "PW6B95-D3(BJ)": 56.1, "PBE0-D3(BJ)": 55.2, "r²SCAN-D4": 54.3, "CCSD(T)": 56.6, "range": "3.0 kJ/mol, 5% of their mean size", "signs": "agree"}, "of_which_zero_point_kJ_mol": -1.1, "reaction_entropy_at_298_K_J_mol_K": -8.7, "ωB97M-V_reaction_free_energy_at_1_bar_kJ_mol": {"100 °C": 60.4, "200 °C": 61.0, "300 °C": 61.6, "400 °C": 62.2}, "paths": [{"whole_spin": "singlet", "tries": 80, "path": "The lowest found. A lower one may exist.", "stages": [{"no_barrier": "On the potential the free reactants can fall together into the products' complex with no barrier. ωB97X-D3(BJ) single points at 22 places on that approach, from +6 to -141 kJ/mol over those molecules in their lowest spins, show none over 4 kJ/mol, though one between two of them wouldn't show, and that functional and basis tend to bind more than ωB97M-V does."}], "lowest_complexes_found": [{"what": "the products' complex", "enthalpy_over_the_free_reactants_at_298_K_kJ_mol": {"ωB97M-V": -109.5, "PW6B95-D3(BJ)": -107.7, "PBE0-D3(BJ)": -110.7, "r²SCAN-D4": -115.2, "range": "7.5 kJ/mol, 7% of their mean size", "signs": "agree"}, "entropy_at_298_K_J_mol_K": -212.0, "parting": ["Al–O 1.82 Å, order 0.69", "Ga–C 2.16 Å, order 0.59"], "forming": ["Al–C 2.16 Å, order 0.56", "Ga–O 1.97 Å, order 0.47"], "other_bonds_between_the_two": ["Al–Ga 2.72 Å, order 0.12"], "charge_on_the_first_reactants_atoms_e": -0.05}, {"what": "the reactants' complex", "enthalpy_over_the_free_reactants_at_298_K_kJ_mol": {"ωB97M-V": -51.8, "PW6B95-D3(BJ)": -53.6, "PBE0-D3(BJ)": -59.1, "r²SCAN-D4": -63.4, "range": "11.6 kJ/mol, 20% of their mean size", "signs": "agree"}, "entropy_at_298_K_J_mol_K": -215.6, "parting": ["Al–O 1.71 Å, order 1.14", "Ga–C 2.18 Å, order 0.54"], "forming": ["Al–C 2.12 Å, order 0.61", "Ga–O 3.68 Å, order 0.00"], "other_bonds_between_the_two": ["Al–Ga 2.56 Å, order 0.24", "C–Ga 2.18 Å, order 0.54"], "charge_on_the_first_reactants_atoms_e": -0.04}]}], "rates": {"no_saddle": "The methods enter only by the reaction's free energy, so their agreement says nothing of the rate's error.", "°C": [100, 200, 300, 400], "log10_rate_constant_cm3_per_molecule_and_s": {"ωB97M-V": [-18.0, -16.2, -15.0, -14.2], "PW6B95-D3(BJ)": [-17.8, -16.1, -14.9, -14.1], "PBE0-D3(BJ)": [-17.7, -16.0, -14.8, -14.0], "r²SCAN-D4": [-17.5, -15.9, -14.8, -14.0], "CCSD(T)": [-17.9, -16.1, -15.0, -14.1], "range": [0.5, 0.3, 0.2, 0.2]}, "ωB97M-V_log10_chance_per_collision": [-8.4, -6.7, -5.6, -4.8], "ωB97M-V_limited_at_300_°C_by": "the products' parting, so this is only a ceiling, and the need to line up can make the real rate far lower"}, "run_times": ["search over shapes, conformers and spins, with the learned potential OrbMol-v2, 4 runs (13 to 20 atoms): 19 to 70 s each on 4 vCPUs (AMD EPYC, Intel Xeon).", "ωB97X-D3(BJ) relaxations and vibrations, and single points in four functionals, in PySCF, 2 runs (20 atoms): 726 to 1,242 s each on 8 vCPUs (AMD EPYC, Intel Xeon).", "ωB97X-D3(BJ) relaxations and vibrations, and single points in four functionals, in PySCF, 2 runs (13 atoms): 320 to 341 s each on 4 vCPUs (AMD EPYC, Intel Xeon).", "search for a reaction's path, with the learned potential OrbMol-v2 (33 atoms): 2,398 s on 16 vCPUs (AMD EPYC).", "ωB97X-D3(BJ) single points along a path, in PySCF (33 atoms): 603 s on 16 vCPUs (AMD EPYC).", "ωB97X-D3(BJ) relaxation of a complex, its vibrations, and single points in four functionals, in PySCF, 2 runs (33 atoms): 3,664 to 6,815 s each on 16 vCPUs (AMD EPYC).", "CCSD(T) in a triple-zeta basis, and MP2 in that and a quadruple-zeta one, in PySCF (20 atoms): 2,099 s on 16 vCPUs (Intel Xeon).", "CCSD(T) in a triple-zeta basis, and MP2 in that and a quadruple-zeta one, in PySCF, 2 runs (13 atoms): 398 to 567 s each on 8 vCPUs (AMD EPYC, Intel Xeon).", "CCSD(T) in a triple-zeta basis, and MP2 in that and a quadruple-zeta one, in PySCF (20 atoms): 2,891 s on 32 vCPUs (AMD EPYC)."]}